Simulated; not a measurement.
{"series": "Paramagnetic pairs with a vacancy of Si in silicon, at the charge +1", "what_changes": "its partner (a small v is a vacancy)", "about": "These values are gathered from the members' own records, and the series may have further members that aren't given here. A pair of members is compared in the methods that have both. The methods disagree on it if two put it in opposite orders, each by more than any stated margin, and it's otherwise too close to tell if one is within that margin. Signs are counted likewise. A percentage is null where the mean size is within the margin. Agreement between methods doesn't show that they're right.", "quantities": [{"quantity": "the principal hyperfine coupling of ²⁹Si, for the shell and along the axis where it's largest in HSE06, in MHz", "methods_and_checks": ["These are calculated by DFT in VASP, in HSE06, a dielectric-dependent PBE0, r²SCAN and PBEsol, all at HSE06's static structure, with no spin–orbit coupling. Even in the hybrids, a small isotropic part can be off by tens of per cent or more for that reason, as each record's tests on radicals show. Each cell has one k-point. For the same spin density a coupling goes as 1/S. Against measured couplings, HSE06's median error in size was 7% for nuclei other than transition-metal guests' own, which passed our check, and 39% for those, which missed it: d³ and d⁵ ions were too small, and the d⁷ and d⁸ ions of Co, Ni and Cu too large."], "members": [{"member": "Bi_Si, S = 1", "note": "another state is close", "HSE06": -173.0, "DD-PBE0": -146.0, "r²SCAN": -179.0, "PBEsol": -120.0}, {"member": "C_Si, S = 1/2", "note": "its one k-point may be rough. In PBEsol this coupling differs between the one k-point and a mesh by 19% of the larger.", "HSE06": -46.7, "DD-PBE0": -40.4, "r²SCAN": -48.2, "PBEsol": -33.3}, {"member": "Ge_Si, S = 1/2", "note": "its one k-point may be rough. In PBEsol this coupling differs between the one k-point and a mesh by 34% of the larger.", "HSE06": -453.0, "DD-PBE0": -411.0, "r²SCAN": -483.0, "PBEsol": -355.0}, {"member": "Li_i, S = 1", "note": "another state is close", "HSE06": -93.4, "DD-PBE0": -77.2, "r²SCAN": -99.7, "PBEsol": -66.2}, {"member": "O_i, S = 1/2", "note": "no value for PBEsol, whose state differs from HSE06's; its own record has a further note. The energy changes little in HSE06 as the spin is shared otherwise among its atoms, so a real centre may share it otherwise, or show an average."}, {"member": "S_Si, S = 1/2", "HSE06": -415.0, "DD-PBE0": -368.0, "r²SCAN": -439.0, "PBEsol": -306.0}, {"member": "Se_Si, S = 1/2", "note": "In PBEsol this coupling differs between the one k-point and a mesh by 10% of the larger.", "HSE06": -413.0, "DD-PBE0": -364.0, "r²SCAN": -436.0, "PBEsol": -300.0}, {"member": "Sn_Si, S = 1/2", "note": "its one k-point may be rough. In PBEsol this coupling differs between the one k-point and a mesh by 21% of the larger."}, {"member": "Te_Si, S = 1/2", "HSE06": -401.0, "DD-PBE0": -352.0, "r²SCAN": -424.0, "PBEsol": -298.0}, {"member": "v_Si, S = 1/2", "note": "another state is close; its own record has a further note", "HSE06": -258.0, "DD-PBE0": -229.0, "r²SCAN": -296.0}]}]}